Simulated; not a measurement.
{"formula": "CeIrPtSi2", "space_group": "P4/nmm", "property": "magnetic ground state among collinear orders", "method": {"name": "r²SCAN", "program": "dft", "known_error": "On compounds of Ce, Yb and the actinides in our tests, it told rightly whether a magnet has a net moment or is an antiferromagnet in 29 of 41, and gave moments to 30 of 43 that have no magnetic order. Its competing phases and elements may have used any of our builds. Put on one zero, their energies agreed within 0.13 meV per atom in nine of ten, but about one magnetic run in fifty ended in another state."}, "notes": ["The moments are spins alone, and a site's is that within a sphere whose radius is about 0.4 of its atom's shortest bond.", "The values with spin–orbit coupling rest on a further run, with no atom moved and the spins started along c. All the others leave it out. A small change in Ce's spin doesn't show that the coupling matters little.", "r²SCAN leaves the 4f electron of trivalent Ce at the Fermi level, which can make an insulator a metal. A partly filled 4f shell has several states in r²SCAN, and a calculation can end in one that is up to 0.1 eV per atom above the lowest.", "r²SCAN can give a metal moments that are too large, or that the real one lacks, and can choose the wrong order.", "The moment on Ce is the spin alone, without the orbital moment, which opposes the spin and is usually larger."], "caution": "Some of these results are doubtful; see the notes after them.", "structure": {"origin_choice": 2, "cell": {"a": 4.183, "c": 9.927}, "sites": [["Ce", "2c", 0.25, 0.25, 0.2537], ["Ir", "2a", 0.75, 0.25, 0], ["Pt", "2c", 0.25, 0.25, 0.6253], ["Si", "2b", 0.75, 0.25, 0.5], ["Si", "2c", 0.25, 0.25, 0.8733]], "relaxed_in": "r²SCAN", "starting_structure": "a guess, made by putting other elements into another crystal's structure, and relaxing or resizing it with learned potentials"}, "values": {"magnetic_order": "antiferromagnetic", "kind_of_order_is_decided_in_this_method": true, "net_moment_μB_per_formula_unit": 0.0, "site_moments_μB": {"Ce": [0.8, -0.8]}, "with_spin_orbit": {"sizes_of_spin_moments_μB": {"Ce": 0.77}}, "without_it_on_the_same_k_points": {"sizes_of_spin_moments_μB": {"Ce": 0.8}}, "list_of_orders": [{"order": "the ground state's order (spins opposed in half of the Ce–Ce pairs at 4.18 Å, half at 5.72 Å and half at 5.84 Å)", "energy_meV_per_magnetic_atom": -9.1}, {"order": "spins opposed in all of the Ce–Ce pairs at 4.18 Å, half at 5.72 Å and half at 5.84 Å", "energy_meV_per_magnetic_atom": -7.4}, {"order": "spins opposed in none of the Ce–Ce pairs at 4.18 Å, all at 5.72 Å and all at 5.84 Å", "energy_meV_per_magnetic_atom": -3.7}, {"order": "spins opposed in none of the Ce–Ce pairs at 4.18 Å, all at 5.72 Å and none at 5.84 Å", "energy_meV_per_magnetic_atom": -0.8}, {"order": "parallel spins", "energy_meV_per_magnetic_atom": 0}]}, "ground_state": {"method": "r²SCAN", "program": "dft", "energy_above_hull_meV_per_atom": 0}, "notes_on_the_results": {"notes": ["By their coarse meshes of k-points, the list's energies can be several meV off.", "Spins are opposed in half of the Ce–Ce pairs at 4.18 Å and in half at 5.72 Å. The spins form (100) layers 2.1 Å apart, two up and two down.", "This is the lowest state found from seven collinear starts. The list's distances and energies, per Ce, are from rougher runs with fewer k-points, on the structure relaxed from parallel spins. With the full k-points, and relaxed only where that promised a gain, this state lies 8.8 meV per Ce below parallel spins. Relaxing this order promised next to no gain, so its structure is the one to which the parallel start relaxed. The list leaves out further states, from +0.1 up."]}}